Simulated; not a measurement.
{"material": "amorphous Si₆₀Y₄₀ oxynitride with 38% N", "family": "silicate, aluminate and oxynitride glasses", "design": {"Al": 0, "Mg": 0, "Sr": 0, "La": 0, "Y": 40, "Sc": 0, "Ta": 0, "Ti": 0, "nitrogen": 38}, "nominal_atomic_percent": {"Si": 23.88, "Y": 15.92, "O": 37.32, "N": 22.88}, "method": "One small cell of this glass, which a learned potential quenched from the melt. r²SCAN in the DFT code relaxed the atoms without spin, in a cell whose volume the potential had set, and HSE06 was run on the result. A gap lies between a cell's highest filled and lowest empty levels at Γ, so tail and defect states count. The formation energy is from the elements' crystals and O₂ and N₂ molecules, with no correction. The quench is many orders of magnitude faster than any real melt's, and the glass has no hydrogen or pores, so a deposited film may be denser or lighter. This composition may crystallise, unmix or lose nitrogen when it is really melted.", "check_against_measurements": "None of these values has been checked against measurements.", "atoms_in_the_cell": {"N": 19, "O": 31, "Si": 20, "Y": 13}, "shows_crystalline_order": false, "formation_energy_ev_per_atom": -2.51, "r2scan_gap_ev": 3.429, "hse06_gap_ev": 4.306, "relaxation": {"converged": true, "steps": 6, "energy_change_ev": -0.112, "largest_force_left_ev_per_angstrom": 0.051}, "structure_from_the_learned_potential": {"cubic_cell_side_angstrom": 10.232, "positions_angstrom": {"N": [[2.937, 7.821, 3.421], [6.349, 4.449, 7.64], [0.64, 3.544, 0.52], [0.149, 3.615, 3.126], [5.591, 4.693, 0.09], [8.492, 5.749, 7.295], [8.939, 8.169, 0.515], [8.606, 7.719, 3.423], [8.052, 3.673, 1.555], [6.797, 6.124, 2.03], [7.44, 8.976, 5.389], [5.518, 3.581, 2.583], [9.909, 5.842, 1.832], [3.391, 5.523, 5.028], [5.826, 7.399, 7.162], [8.194, 5.024, 4.183], [0.637, 8.831, 2.313], [1.643, 4.312, 6.933], [2.47, 5.244, 2.279]], "O": [[8.637, 0.48, 3.677], [7.595, 0.406, 8.64], [4.67, 8.99, 5.446], [9.858, 0.06, 7.089], [2.421, 0.082, 6.604], [4.292, 7.607, 0.685], [0.759, 9.047, 5.086], [2.182, 2.296, 8.738], [6.14, 6.793, 4.552], [6.132, 1.735, 4.748], [3.83, 2.713, 6.473], [1.494, 6.278, 9.625], [8.679, 3.74, 9.151], [2.368, 0.111, 3.471], [0.043, 7.826, 8.143], [0.633, 1.551, 5.148], [3.436, 2.653, 3.733], [7.165, 6.723, 9.308], [6.706, 9.471, 2.582], [9.125, 1.435, 0.59], [2.467, 7.028, 7.236], [5.46, 0.496, 7.261], [3.831, 4.233, 8.56], [8.523, 2.943, 6.621], [2.335, 8.805, 9.194], [5.688, 2.245, 9.21], [0.753, 6.119, 5.341], [1.648, 0.94, 0.733], [5.203, 9.81, 9.679], [4.654, 1.079, 1.975], [3.216, 3.043, 0.924]], "Si": [[0.891, 0.219, 6.068], [1.914, 2.415, 0.11], [7.852, 9.24, 3.736], [9.666, 7.677, 1.981], [0.952, 4.615, 1.939], [6.436, 4.56, 1.508], [5.994, 0.696, 8.798], [2.142, 5.731, 6.161], [2.897, 6.211, 3.586], [5.984, 8.054, 5.613], [4.13, 2.619, 2.261], [8.054, 4.114, 7.628], [2.813, 3.319, 7.589], [7.39, 6.401, 3.564], [1.588, 7.505, 8.578], [6.816, 6.222, 7.796], [5.403, 3.83, 8.943], [9.166, 3.038, 0.358], [1.666, 8.841, 3.65], [8.971, 4.575, 2.764]], "Y": [[9.572, 9.909, 9.417], [6.473, 8.003, 0.731], [10.215, 3.802, 5.416], [9.344, 6.249, 9.608], [3.935, 0.862, 5.1], [9.407, 7.5, 5.976], [7.611, 0.852, 6.304], [5.042, 3.918, 4.92], [0.441, 1.156, 2.826], [3.521, 5.667, 0.293], [3.232, 9.479, 1.216], [4.07, 8.93, 7.656], [6.795, 1.545, 2.648]]}}, "structure_relaxed_by_dft": {"cubic_cell_side_angstrom": 10.232, "positions_angstrom": {"N": [[2.94, 7.838, 3.377], [6.364, 4.443, 7.664], [0.664, 3.566, 0.513], [0.163, 3.614, 3.122], [5.571, 4.686, 0.102], [8.48, 5.765, 7.278], [8.928, 8.172, 0.515], [8.597, 7.712, 3.426], [8.054, 3.695, 1.535], [6.748, 6.125, 2.06], [7.424, 8.984, 5.388], [5.514, 3.56, 2.58], [9.917, 5.86, 1.84], [3.383, 5.529, 5.015], [5.817, 7.401, 7.196], [8.223, 5.009, 4.174], [0.625, 8.86, 2.312], [1.65, 4.33, 6.942], [2.484, 5.263, 2.27]], "O": [[8.618, 0.464, 3.669], [7.605, 0.375, 8.665], [4.663, 8.969, 5.451], [9.861, 0.066, 7.095], [2.412, 0.099, 6.582], [4.274, 7.6, 0.644], [0.745, 9.05, 5.073], [2.187, 2.29, 8.727], [6.181, 6.762, 4.609], [6.131, 1.747, 4.759], [3.817, 2.699, 6.458], [1.504, 6.312, 9.628], [8.697, 3.749, 9.141], [2.349, 0.129, 3.475], [0.037, 7.831, 8.137], [0.615, 1.557, 5.149], [3.433, 2.655, 3.74], [7.174, 6.662, 9.336], [6.679, 9.464, 2.581], [9.159, 1.456, 0.57], [2.47, 7.053, 7.242], [5.501, 0.488, 7.253], [3.846, 4.211, 8.559], [8.537, 2.949, 6.627], [2.296, 8.839, 9.175], [5.729, 2.225, 9.227], [0.76, 6.137, 5.34], [1.635, 0.939, 0.713], [5.183, 9.815, 9.669], [4.63, 1.062, 2.017], [3.229, 3.014, 0.916]], "Si": [[0.879, 0.22, 6.059], [1.919, 2.415, 0.103], [7.829, 9.227, 3.729], [9.66, 7.69, 1.991], [0.97, 4.627, 1.948], [6.425, 4.56, 1.512], [6.003, 0.677, 8.796], [2.148, 5.748, 6.166], [2.884, 6.224, 3.58], [5.982, 8.043, 5.641], [4.12, 2.611, 2.268], [8.067, 4.126, 7.621], [2.822, 3.324, 7.583], [7.399, 6.379, 3.578], [1.58, 7.52, 8.576], [6.814, 6.216, 7.821], [5.417, 3.812, 8.961], [9.178, 3.06, 0.345], [1.67, 8.855, 3.642], [8.988, 4.576, 2.747]], "Y": [[9.609, 9.907, 9.443], [6.48, 7.966, 0.736], [10.218, 3.825, 5.402], [9.352, 6.253, 9.615], [3.942, 0.856, 5.067], [9.402, 7.501, 5.972], [7.616, 0.847, 6.305], [5.04, 3.919, 4.915], [0.423, 1.146, 2.823], [3.514, 5.65, 0.28], [3.211, 9.432, 1.206], [4.062, 8.947, 7.658], [6.776, 1.546, 2.657]]}}, "run_times": ["a learned potential's quench at 7 K/ps in LAMMPS, 4 melts to a run, 4 runs (402 atoms): 4,050 to 4,111 s each on 4 vCPUs (AMD EPYC).", "a learned potential's quench of 6 small cells in LAMMPS (83 atoms): 381 s on 4 vCPUs (AMD EPYC).", "r²SCAN relaxation, 6 runs (80 to 83 atoms): 24 to 55 s each on 16 vCPUs (AMD EPYC).", "r²SCAN single point, 6 runs (80 to 83 atoms): 4 to 8 s each on 16 vCPUs (AMD EPYC).", "HSE06 single point, 6 runs (80 to 83 atoms): 12 to 21 s each on 16 vCPUs (AMD EPYC)."]}